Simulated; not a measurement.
{"material": "I4/mmm SrO₂(001) on Fddd Sc₂S₃(001)", "family": "junctions of semiconductors and insulators", "design": {"substrate": "Sc2S3", "film": "SrO2", "fit": 1}, "method": "One abrupt interface between two stoichiometric slabs in vacuum, at 0 K, with the film strained to the substrate. Each crystal was relaxed beforehand in r²SCAN+rVV10 in VASP. The learned potential PET-MAD ranked its faces and endings, and with D3 chose the arrangement, and but for a ferromagnet set the film's thinning and inner displacements and each slab's far face, which DFT holds as they are. r²SCAN+rVV10 in our DFT code (PAW, 480 eV, dipole correction) relaxed up to 6 Å on each side of the interface, and the same atoms of each slab alone, for up to three pairs of endings. The values are those of the pair with the highest work of separation less what its two cuts cost in the potential. Band edges are those of the unstrained bulk crystals in HSE06, plus any spin–orbit shift from r²SCAN in VASP, lined up by the atoms' potentials in each slab's middle, and followed to the interface along any field there.", "check_against_measurements": {"summary": "The valence offsets were compared with published measurements on 103 pairs, whatever face was measured, and the conduction offsets on 40, many of them derived from measured gaps. They were 0.91 and 0.93 eV off (root mean square). Half of the valence offsets were within 0.38 eV, but 19 missed by over 1 eV, and the worst by 3.9 eV. Sorted afterwards, those with a face that is said to be made neutral by a partly filled plane, or with a warning of a field, did no better than predicting no change, and those with a gap of over 6 eV were about 1.2 eV off. The work and the dipole are unchecked. About a fifth of the library was added after this comparison: most of its magnets, ordered alloys and semimetals, every crystal of over 24 atoms, and those with Pr, Nd or a noble gas.", "properties": {"valence offset": {"bar": "missed, with a mean error in a change of 0.92 eV, against a bar of 0.35 and 1.76 for predicting no change", "least_change_taken_as_resolved": "0.95 eV"}, "conduction offset": {"bar": "missed, with a mean error in a change of 0.70 eV, against a bar of 0.35 and 1.42 for predicting no change", "least_change_taken_as_resolved": "0.95 eV"}}}, "known_limit": "Our DFT code often warns that a k-mesh, which is shifted off Γ, lacks the crystal's symmetry. For 107 bulk crystals with that warning, the HSE06 gaps were within 0.1 eV of VASP's. Its effect on the slabs is untested.", "warnings": ["Nothing tests whether the two crystals would react, or whether this interface could be grown. Other faces, endings or oxygen contents can give very different values."], "substrate": {"formula": "Sc2S3", "space_group": "Fddd", "lattice_lengths_A": [7.385, 10.382, 22.053], "face": "(001)", "cells_in_the_ending": 1, "outer_planes_before_relaxing": "ScS₂, Sc₂S₂ at 1.8 Å", "hse06_gap_eV": 1.93, "spin_orbit_coupling_included": false, "bare_ionisation_energy_eV": 6.01, "bare_electron_affinity_eV": 4.08}, "film": {"formula": "SrO2", "space_group": "I4/mmm", "lattice_lengths_A": [3.532, 3.532, 6.64], "face": "(001)", "cells_in_the_ending": 1, "outer_planes_before_relaxing": "O, Sr at 0.7 Å, O at 1.5 Å", "hse06_gap_eV": 4.7, "spin_orbit_coupling_included": true, "bare_ionisation_energy_eV": 6.02, "bare_electron_affinity_eV": 1.32}, "fit": "6 cells of SrO₂(001) on 2 of Sc₂S₃(001), with [100] along [100], in 76.7 Å² and 188 atoms; the film is strained by +4.6% and −2.0% in the plane and −0.5% along its normal", "values": {"valence_offset_eV": -1.61, "conduction_offset_eV": 1.17, "work_of_separation_J_per_m2": 0.75, "shortest_distance_across_A": 2.07, "interface_dipole_eV": -1.6, "alignment": "straddling (type I), with the lower conduction edge in Sc₂S₃ and the higher valence edge in Sc₂S₃"}, "standard_errors": {}, "definitions": {"valence_offset_eV": "The film's valence edge less the substrate's.", "conduction_offset_eV": "The film's conduction edge less the substrate's.", "work_of_separation_J_per_m2": "The energy to part the interface into two relaxed slabs, with the film still strained.", "shortest_distance_across_A": "The shortest distance between an atom of the substrate and one of the film.", "interface_dipole_eV": "How far joining raises the film's levels against the substrate's, from where a common vacuum level puts them."}, "search": ["the learned potential PET-MAD, with D3's dispersion, relaxed 32 placings, and has a work of separation of 0.80 J/m² for this one", "Sc₂S₃ ends, before relaxing and in one cell of its face, in ScS₂, Sc₂S₂ at 1.8 Å", "SrO₂ ends, before relaxing and in one cell of its face, in O, Sr at 0.7 Å, O at 1.5 Å"], "other_endings": [], "bonding": "shortest distance across 2.07 Å (O–Sc, the film's atom first); contacts within 1.17 times their covalent radii and 0.7 Å of both atoms' shortest: O–Sc 5.2 per nm² at 2.07–2.71 Å, Sr–S 7.8 per nm² at 2.88–3.44 Å", "structure": {"cell_A": [[-4.281, 6.018, 0.0], [-8.46, -6.018, 0.0], [0.0, 0.0, 53.76]], "symbols": "Sc S S Sc S S Sc S S Sc Sc S S Sc S S Sc S S Sc Sc S S Sc S S Sc S S Sc Sc S S Sc S S Sc S S Sc Sc S S Sc S S Sc S S Sc Sc S S Sc S S Sc S S Sc Sc S S Sc S S Sc S S Sc Sc S S Sc S S Sc S S Sc O Sr O O Sr O O Sr O O Sr O O Sr O O Sr O O Sr O O Sr O O Sr O O Sr O O Sr O O Sr O O Sr O O Sr O O Sr O O Sr O O Sr O O Sr O O Sr O O Sr O O Sr O O Sr O O Sr O O Sr O O Sr O O Sr O O Sr O O Sr O O Sr O O Sr O O Sr O O Sr O O Sr O O Sr O O Sr O O Sr O", "substrate_atoms": 80, "positions_from_the_learned_potential_A": [[-10.6, -3.0, 7.0], [-8.63, -1.59, 6.73], [-4.11, 1.59, 6.74], [-7.42, -3.01, 8.47], [-1.09, 1.5, 8.6], [-11.66, -1.5, 8.6], [-9.56, 0.0, 8.51], [-4.24, 1.57, 10.34], [-8.5, -1.57, 10.34], [-2.14, 3.01, 10.45], [-7.42, -3.01, 12.22], [-3.21, 4.45, 12.27], [-9.53, -4.45, 12.27], [-0.0, 0.0, 14.01], [-8.45, -1.55, 14.06], [-4.29, 1.55, 14.06], [-2.14, 3.01, 14.11], [-9.47, -4.54, 15.85], [-3.27, 4.54, 15.85], [-7.42, -3.01, 15.91], [-0.0, 0.0, 17.73], [-4.32, 1.53, 17.79], [-8.42, -1.53, 17.79], [-3.19, 0.0, 19.52], [-3.24, 4.56, 19.57], [-1.04, 1.46, 19.57], [-5.33, 3.01, 19.63], [-8.49, -1.44, 21.36], [-4.26, 1.44, 21.36], [-4.28, 6.02, 21.42], [-3.2, -0.02, 23.26], [-1.1, 1.43, 23.22], [-11.64, -1.44, 23.22], [-10.57, -3.0, 24.96], [-4.2, 1.49, 25.08], [-8.55, -1.46, 25.09], [-0.01, -0.01, 25.04], [-3.3, 4.38, 26.69], [-9.44, -4.43, 26.75], [-9.78, -0.1, 26.95], [-4.23, -3.0, 7.0], [-2.26, -1.59, 6.73], [-10.48, 1.59, 6.74], [-5.33, 3.01, 8.47], [-7.46, 1.5, 8.6], [-5.29, -1.5, 8.6], [-3.19, 0.0, 8.51], [-6.33, -4.45, 10.34], [-6.41, 4.45, 10.34], [-4.23, -3.01, 10.45], [-5.33, 3.01, 12.22], [-5.3, -1.57, 12.27], [-7.44, 1.57, 12.27], [-6.37, 0.0, 14.01], [-6.36, 4.47, 14.06], [-6.38, -4.47, 14.06], [-8.51, 3.01, 14.11], [-7.38, 1.48, 15.85], [-5.36, -1.48, 15.85], [-5.33, 3.01, 15.91], [-6.37, 0.0, 17.73], [-6.41, -4.49, 17.79], [-6.33, 4.49, 17.79], [-9.56, 0.0, 19.52], [-5.33, -1.46, 19.57], [-7.41, 1.46, 19.57], [-7.42, -3.01, 19.63], [-2.12, -1.44, 21.36], [-10.63, 1.44, 21.36], [-6.37, 0.0, 21.42], [-9.55, 0.02, 23.26], [-7.44, 1.45, 23.3], [-5.29, -1.45, 23.3], [-8.51, 3.0, 25.1], [-10.62, 1.48, 25.08], [-2.16, -1.43, 25.14], [-6.38, 0.0, 25.13], [-5.09, -1.38, 26.86], [-7.64, 1.38, 26.84], [-3.07, 0.21, 26.95], [-6.79, -2.65, 47.03], [-11.4, 0.86, 46.23], [-6.78, -2.65, 45.52], [-11.41, 0.87, 43.7], [-3.29, 4.38, 42.96], [-11.4, 0.87, 42.22], [-3.28, 4.38, 40.41], [-11.4, 0.87, 39.66], [-3.28, 4.38, 38.91], [-11.4, 0.87, 37.11], [-3.28, 4.38, 36.36], [-11.4, 0.87, 35.61], [-3.28, 4.38, 33.8], [-11.42, 0.89, 33.15], [-3.28, 4.39, 32.28], [-7.17, -4.95, 29.86], [-3.44, 4.67, 29.54], [-10.82, 0.87, 28.53], [-3.97, -0.65, 47.03], [-8.58, 2.87, 46.23], [-3.96, -0.64, 45.52], [-8.59, 2.87, 43.7], [-8.93, 0.37, 42.96], [-8.58, 2.87, 42.22], [-8.92, 0.37, 40.41], [-8.58, 2.87, 39.66], [-8.92, 0.36, 38.91], [-8.58, 2.87, 37.11], [-8.92, 0.37, 36.36], [-8.58, 2.87, 35.61], [-8.92, 0.37, 33.8], [-8.59, 2.87, 33.09], [-9.07, 0.29, 32.34], [-8.05, 2.85, 30.68], [-8.75, 0.56, 30.01], [-4.43, -3.05, 29.35], [-1.15, 1.36, 47.03], [-5.76, 4.87, 46.23], [-1.14, 1.36, 45.52], [-5.77, 4.88, 43.7], [-6.11, 2.37, 42.96], [-5.76, 4.88, 42.22], [-6.1, 2.37, 40.41], [-5.76, 4.88, 39.66], [-6.1, 2.37, 38.91], [-5.76, 4.88, 37.11], [-6.1, 2.37, 36.36], [-5.76, 4.88, 35.61], [-6.1, 2.37, 33.8], [-5.77, 4.83, 33.06], [-6.01, 2.33, 32.3], [-1.6, -0.95, 30.2], [-6.16, 2.57, 29.1], [-1.66, -0.92, 28.69], [-8.93, 0.35, 47.03], [-9.26, -2.15, 46.23], [-8.92, 0.36, 45.52], [-9.27, -2.14, 43.7], [-1.15, 1.37, 42.96], [-9.26, -2.14, 42.22], [-1.14, 1.37, 40.41], [-9.26, -2.14, 39.66], [-1.14, 1.37, 38.91], [-9.26, -2.14, 37.11], [-1.14, 1.37, 36.36], [-9.26, -2.14, 35.61], [-1.14, 1.37, 33.8], [-9.22, -2.15, 33.13], [-1.15, 1.42, 32.29], [-9.47, -1.99, 29.7], [-1.32, 1.48, 29.68], [-9.01, -1.38, 28.42], [-6.11, 2.36, 47.03], [-6.44, -0.14, 46.23], [-6.1, 2.37, 45.52], [-6.45, -0.13, 43.7], [-6.79, -2.64, 42.96], [-6.44, -0.14, 42.22], [-6.78, -2.64, 40.41], [-6.44, -0.14, 39.66], [-6.78, -2.64, 38.91], [-6.44, -0.14, 37.11], [-6.78, -2.64, 36.36], [-6.44, -0.14, 35.61], [-6.78, -2.64, 33.8], [-6.43, -0.16, 33.06], [-6.8, -2.77, 32.31], [-6.6, -0.76, 30.63], [-6.89, -2.54, 28.9], [-6.42, 0.12, 29.42], [-3.29, 4.37, 47.03], [-3.62, 1.86, 46.23], [-3.28, 4.37, 45.52], [-3.63, 1.87, 43.7], [-3.97, -0.64, 42.96], [-3.62, 1.87, 42.22], [-3.96, -0.64, 40.41], [-3.62, 1.87, 39.66], [-3.96, -0.64, 38.91], [-3.62, 1.87, 37.11], [-3.96, -0.64, 36.36], [-3.62, 1.87, 35.61], [-3.96, -0.64, 33.8], [-3.65, 1.91, 33.16], [-3.88, -0.49, 32.34], [-3.74, 2.04, 29.88], [-4.19, -0.73, 30.0], [-3.69, 1.33, 28.57]], "relaxed_positions_A": [[-10.6, -3.0, 7.0], [-8.63, -1.59, 6.73], [-4.11, 1.59, 6.74], [-7.42, -3.01, 8.47], [-1.09, 1.5, 8.6], [-11.66, -1.5, 8.6], [-9.56, 0.0, 8.51], [-4.24, 1.57, 10.34], [-8.5, -1.57, 10.34], [-2.14, 3.01, 10.45], [-7.42, -3.01, 12.22], [-3.21, 4.45, 12.27], [-9.53, -4.45, 12.27], [0.0, 0.0, 14.01], [-8.45, -1.55, 14.06], [-4.29, 1.55, 14.06], [-2.14, 3.01, 14.11], [-9.47, -4.54, 15.85], [-3.27, 4.54, 15.85], [-7.42, -3.01, 15.91], [0.0, 0.0, 17.73], [-4.32, 1.53, 17.79], [-8.42, -1.53, 17.79], [-3.19, 0.0, 19.52], [-3.24, 4.56, 19.57], [-1.04, 1.46, 19.57], [-5.33, 3.01, 19.63], [-8.49, -1.44, 21.36], [-4.26, 1.44, 21.36], [-4.28, 6.02, 21.42], [-3.2, -0.02, 23.23], [-1.11, 1.43, 23.24], [-11.64, -1.43, 23.24], [-10.58, -2.99, 24.97], [-4.22, 1.5, 25.06], [-8.55, -1.45, 25.11], [-0.02, -0.0, 25.06], [-3.31, 4.38, 26.71], [-9.45, -4.43, 26.77], [-9.77, -0.11, 26.97], [-4.23, -3.0, 7.0], [-2.26, -1.59, 6.73], [-10.48, 1.59, 6.74], [-5.33, 3.01, 8.47], [-7.46, 1.5, 8.6], [-5.29, -1.5, 8.6], [-3.19, 0.0, 8.51], [-6.33, -4.45, 10.34], [-6.41, 4.45, 10.34], [-4.23, -3.01, 10.45], [-5.33, 3.01, 12.22], [-5.3, -1.57, 12.27], [-7.44, 1.57, 12.27], [-6.37, 0.0, 14.01], [-6.36, 4.47, 14.06], [-6.38, -4.47, 14.06], [-8.51, 3.01, 14.11], [-7.38, 1.48, 15.85], [-5.36, -1.48, 15.85], [-5.33, 3.01, 15.91], [-6.37, 0.0, 17.73], [-6.41, -4.49, 17.79], [-6.33, 4.49, 17.79], [-9.56, 0.0, 19.52], [-5.33, -1.46, 19.57], [-7.41, 1.46, 19.57], [-7.42, -3.01, 19.63], [-2.12, -1.44, 21.36], [-10.63, 1.44, 21.36], [-6.37, 0.0, 21.42], [-9.55, 0.03, 23.23], [-7.44, 1.46, 23.31], [-5.31, -1.45, 23.32], [-8.52, 3.01, 25.11], [-10.61, 1.47, 25.1], [-2.18, -1.41, 25.17], [-6.39, -0.0, 25.15], [-5.09, -1.37, 26.89], [-7.65, 1.37, 26.86], [-3.12, 0.26, 26.91], [-6.77, -2.66, 47.03], [-11.39, 0.86, 46.24], [-6.76, -2.65, 45.53], [-11.39, 0.87, 43.71], [-3.27, 4.38, 42.96], [-11.38, 0.87, 42.22], [-3.26, 4.38, 40.42], [-11.38, 0.87, 39.67], [-3.26, 4.38, 38.92], [-11.38, 0.87, 37.11], [-3.26, 4.38, 36.37], [-11.38, 0.87, 35.62], [-3.26, 4.38, 33.81], [-11.4, 0.88, 33.14], [-3.24, 4.38, 32.3], [-7.14, -4.95, 29.92], [-3.41, 4.66, 29.58], [-10.81, 0.85, 28.58], [-3.95, -0.65, 47.03], [-8.57, 2.86, 46.24], [-3.94, -0.64, 45.53], [-8.57, 2.87, 43.71], [-8.91, 0.37, 42.96], [-8.56, 2.87, 42.22], [-8.9, 0.36, 40.42], [-8.56, 2.87, 39.67], [-8.9, 0.36, 38.92], [-8.56, 2.87, 37.11], [-8.9, 0.37, 36.37], [-8.56, 2.87, 35.62], [-8.9, 0.36, 33.81], [-8.57, 2.87, 33.08], [-9.05, 0.31, 32.35], [-7.97, 2.84, 30.7], [-8.72, 0.55, 30.02], [-4.41, -3.07, 29.4], [-1.13, 1.36, 47.03], [-5.75, 4.87, 46.24], [-1.12, 1.36, 45.53], [-5.75, 4.88, 43.71], [-6.09, 2.37, 42.96], [-5.74, 4.88, 42.22], [-6.08, 2.37, 40.42], [-5.74, 4.88, 39.67], [-6.08, 2.37, 38.92], [-5.74, 4.88, 37.11], [-6.08, 2.37, 36.37], [-5.74, 4.88, 35.62], [-6.08, 2.37, 33.81], [-5.76, 4.83, 32.98], [-5.97, 2.31, 32.32], [-1.53, -0.92, 30.34], [-6.13, 2.55, 29.06], [-1.64, -0.94, 28.84], [-8.91, 0.35, 47.03], [-9.25, -2.15, 46.24], [-8.9, 0.36, 45.53], [-9.25, -2.14, 43.71], [-1.13, 1.37, 42.96], [-9.24, -2.14, 42.22], [-1.12, 1.37, 40.42], [-9.24, -2.14, 39.67], [-1.12, 1.37, 38.92], [-9.24, -2.14, 37.11], [-1.12, 1.37, 36.37], [-9.24, -2.14, 35.62], [-1.12, 1.37, 33.81], [-9.19, -2.14, 33.11], [-1.13, 1.43, 32.3], [-9.45, -1.99, 29.74], [-1.31, 1.47, 29.69], [-9.0, -1.39, 28.46], [-6.09, 2.36, 47.03], [-6.43, -0.14, 46.24], [-6.08, 2.37, 45.53], [-6.43, -0.14, 43.71], [-6.77, -2.64, 42.96], [-6.42, -0.14, 42.22], [-6.76, -2.64, 40.42], [-6.42, -0.14, 39.67], [-6.76, -2.64, 38.92], [-6.42, -0.14, 37.11], [-6.76, -2.64, 36.37], [-6.42, -0.14, 35.62], [-6.76, -2.64, 33.81], [-6.41, -0.15, 33.05], [-6.78, -2.79, 32.32], [-6.59, -0.8, 30.65], [-6.88, -2.57, 28.88], [-6.38, 0.13, 29.5], [-3.27, 4.37, 47.03], [-3.61, 1.86, 46.24], [-3.26, 4.37, 45.53], [-3.61, 1.87, 43.71], [-3.95, -0.64, 42.96], [-3.6, 1.87, 42.22], [-3.94, -0.64, 40.42], [-3.6, 1.87, 39.67], [-3.94, -0.64, 38.92], [-3.6, 1.87, 37.11], [-3.94, -0.64, 36.37], [-3.6, 1.87, 35.62], [-3.94, -0.64, 33.81], [-3.62, 1.9, 33.15], [-3.89, -0.48, 32.35], [-3.73, 2.02, 29.9], [-4.15, -0.75, 30.0], [-3.69, 1.33, 28.6]], "largest_force_eV_per_A": 0.057}, "run_times": ["structure search with the learned potential PET-MAD and D3 (188 atoms): 463 s on 16 vCPUs (AMD EPYC).", "r²SCAN+rVV10 potentials and edges of a bulk crystal in our DFT code, 2 runs (3 to 20 atoms): 6 to 7 s each on 16 vCPUs (AMD EPYC, Intel Xeon).", "HSE06 band edges of a bulk crystal in our DFT code (20 atoms): 10 s on 60 vCPUs (AMD EPYC).", "HSE06 band edges of a bulk crystal in our DFT code (3 atoms): 8 s on 16 vCPUs (Intel Xeon).", "r²SCAN+rVV10 relaxation of a slab in our DFT code, 3 runs (80 to 188 atoms): 18 to 610 s each on 16 vCPUs (AMD EPYC, Intel Xeon).", "r²SCAN+rVV10 single point of a slab in our DFT code, 3 runs (80 to 188 atoms): 33 to 220 s each on 16 vCPUs (AMD EPYC, Intel Xeon)."]}